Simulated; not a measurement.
{"formula": "LaScPd2Si2", "space_group": "P-3m1", "property": "orbital make-up of the electronic states", "method": {"name": "r²SCAN, with Löwdin's projections of the states", "program": "our DFT code", "known_error": "In our tests on 61 crystals, our DFT code and VASP agreed within 0.05 eV on a centre and 1 point on a share nine times in ten, but another choice of orbitals often changes a share by 10 to 60% of itself, and typically moves a centre by 0.1 eV, or by 0.3 for an early metal's d and 0.7 for a metal's p."}, "notes": ["Our DFT code projects the states on free atoms' orbitals, made orthogonal by Löwdin's method, and our own script averages over energy, so counts and shares are approximate.", "A shell's centre is the mean energy of the middle 80% of its filled states, over all its element's atoms, and its marks are the means around their 10% and 90% points. Its count includes its share of the bonds, so a formally empty shell has one too.", "Energies are from the Fermi level, and states are counted down to −12 eV, or −17 for La 5d, Sc 3d and Si 3p. A shell may have gaps between its marks, so its centre is a mean and needn't be a level. Weight in a distant band can pull a mark far out, and the centre too.", "Densities of states are of both spins, and are converged to about 5%, except beside narrow peaks and in dips. Those at the Fermi level are averaged over about 0.1 eV, so beside a steep edge they take in its tail.", "The rest of the states lies in shells that aren't named, such as most elements' outer s, or in no orbital, as between the atoms. Most metals' empty p shells aren't projected on, so their neighbours' counts and shares take in part of that weight.", "The d shells of La and Sc are wide enough to take in part of the neighbours' states, so their weight in the filled states and at the Fermi level can be too high.", "The f shell of La is empty in the free atom, so its count is mixed in from other states, and its weight in the filled states and at the Fermi level depends much on the projection."], "structure": {"cell": {"a": 4.32, "c": 7.181}, "sites": [["La", "1a", 0, 0, 0], ["Sc", "1b", 0, 0, 0.5], ["Pd", "2d", "1/3", "2/3", 0.3192], ["Si", "2d", "1/3", "2/3", 0.7074]], "relaxed_in": "r²SCAN", "starting_structure": "a guess, made by putting other elements into a known structure and scaling its cell"}, "values": {"filled_shells": {"La 5d": {"electrons_per_atom": 2.0, "centre_eV": -2.2, "lower_mark_eV": -6.5, "upper_mark_eV": -0.3}, "La 4f": {"electrons_per_atom": 0.2, "centre_eV": -1.59, "lower_mark_eV": -4.7, "upper_mark_eV": -0.2}, "Sc 3d": {"electrons_per_atom": 1.8, "centre_eV": -2.42, "lower_mark_eV": -6.5, "upper_mark_eV": -0.4}, "Pd 4d": {"electrons_per_atom": 9.2, "centre_eV": -3.71, "lower_mark_eV": -5.0, "upper_mark_eV": -2.1}, "Si 3p": {"electrons_per_atom": 3.1, "centre_eV": -2.64, "lower_mark_eV": -5.0, "upper_mark_eV": -0.5}}, "states_at_the_fermi_level_per_eV_per_atom": 0.37, "mean_states_per_eV_per_atom_in_ranges_from_the_fermi_level": {"−1.5 to 0 eV": 0.61, "−0.3 to 0 eV": 0.43, "0 to 0.3 eV": 0.34, "0 to 1.5 eV": 0.48}, "shares_at_the_fermi_level_percent": {"Si 3p": 32, "La 5d": 25, "Pd 4d": 17, "Sc 3d": 16, "La 4f": 3, "the rest": 6}, "states_at_the_fermi_level_per_eV_per_atom_of_its_element": {"La 5d": 0.55, "La 4f": 0.069, "Sc 3d": 0.36, "Pd 4d": 0.19, "Si 3p": 0.35}}, "ground_state": {"method": "r²SCAN", "program": "our DFT code", "energy_above_hull_meV_per_atom": 0, "magnetic_order": "none"}, "notes_on_the_results": {"notes": ["Within 1.5 eV of the Fermi level the density of states, per eV and atom and averaged over about 0.1 eV, is highest (0.88) at +1.00 eV. Within 1.5 eV of the Fermi level it is lowest (0.34) at +0.25 eV."]}, "run_times": {"this_property": ["Our DFT code, r²SCAN single point with density of states (6 atoms, 500 k-points, 2,916-point k-mesh for the density of states): 11 s on 16 vCPUs (AMD EPYC)."]}}